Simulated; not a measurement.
{"step": "CHCHCHC* → CCHCHC* + H*", "face": "C54-TiSi₂(131)", "method": "r²SCAN+rVV10 single points in two plane-wave PAW programs, our DFT code and VASP 6.6.1 (at 600 eV, mostly on its GW or hard potentials, with real-space projectors and from a rough start in RPBE), on a saddle and the minima on its two sides, as rev-vdW-DF2 made them from a learned potential's path. They share the slab of 72 atoms, the k-mesh and the smearing. Both values are without spin, so that they can be compared. rev-vdW-DF2 found no moment at the saddle, though r²SCAN may have a lower, magnetic state. The minima needn't be the lowest states of the reactants and products, and a star marks what is adsorbed. This tests the programs, and says nothing of the functional's own error.", "bonded": {"before": "C to 2 Si and 1 Ti; C to 1 Ti (×2); C to 1 Si and 2 Ti; H to 1 Ti", "top": "C to 2 Si and 1 Ti; C to 1 Ti (×2); C to 1 Si and 2 Ti; H to 1 Ti", "after": "C to 2 Si and 1 Ti; C to 1 Ti (×2); C to 1 Si and 2 Ti; H to 1 Si and 1 Ti"}, "top_above_the_minimum_before_it_eV": {"our DFT code": 0.544, "VASP": 0.545, "difference": "0.001 eV, 0.2% of their mean size"}, "top_above_the_minimum_after_it_eV": {"our DFT code": 0.484, "VASP": 0.485, "difference": "0.001 eV, 0.2% of their mean size"}, "run_times": ["r²SCAN+rVV10 single point on a slab in our DFT code, with a search for lower electronic states, 3 runs (79 atoms): 109 to 274 s each on 16 vCPUs (Intel Xeon)."]}